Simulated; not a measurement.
{"formula": "PtSiAs", "space_group": "Pbca", "property": "Bader charges", "method": {"name": "r²SCAN, with Bader's analysis of the density", "program": "our DFT code", "known_error": "In our tests on over 100 crystals, our DFT code's and VASP's mean charges of an element differed by 0.01 e in the median, and by about 0.3 e at most, in perchlorates, where our DFT code's match a calculation with all the electrons."}, "notes": ["A Bader charge is not an oxidation state: in a salt it's usually smaller, and in an alloy it also counts how the atoms share the space.", "Our own script averages the atoms' charges, and gives any maximum of the density on a bond between two like atoms of a non-metal or metalloid to those atoms.", "The values leave out spin–orbit coupling."], "caution": "The crystal's structure or ground state is in some doubt; see the notes after the results.", "structure": {"cell": {"a": 6.109, "b": 6.112, "c": 11.066}, "sites": [["Pt", "8c", 0.0036, 0.1191, 0.1123], ["Si", "8c", 0.1359, 0.7475, 0.5787], ["As", "8c", 0.1154, 0.0063, 0.3276]], "relaxed_in": "r²SCAN", "starting_structure": "a guess, made by putting other elements into another crystal's structure, and relaxing or resizing it with learned potentials"}, "values": {"mean_charges_e": {"Pt": -1.11, "Si": 1.32, "As": -0.21}, "mean_basin_volumes_Å3": {"Pt": 21.2, "Si": 11.2, "As": 19.2}}, "ground_state": {"method": "r²SCAN", "program": "our DFT code", "energy_above_hull_meV_per_atom": 0, "magnetic_order": "none"}, "notes_on_the_results": {"notes": ["The remaining notes are on the crystal's structure and ground state.", "The ground state's band edges weren't searched for again with spin–orbit coupling, so its gap with that may be too wide.", "In r²SCAN, a gap as narrow as this crystal's is often half the real one, or less."]}, "run_times": {"this_property": ["Our DFT code, r²SCAN single point with Bader charges (24 atoms, 100 k-points): 13 s on 16 vCPUs (AMD EPYC)."]}}